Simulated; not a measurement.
{"series": "Thermal ALD from Mo(C6H6)2 and SiH2Cl2", "what_changes": "the film or its face", "about": "These values are gathered from the members' own records, and the series may have further members that aren't given here. A pair of members is compared in the methods that have both. The methods disagree on it if two put it in opposite orders, each by more than any stated margin, and it's otherwise too close to tell if one is within that margin. Signs are counted likewise. A percentage is null where the mean size is within the margin. Agreement between methods doesn't show that they're right.", "quantities": [{"quantity": "the lowest temperature at which one dose of the precursor by itself leaves a C atom a nm² in broken ligands, in K", "methods_and_checks": ["Our own mean-field simulations of thermal ALD on one face of the film, every 25 °C from 50 to 650 °C, with rate constants from plane-wave DFT: rev-vdW-DF2's structures and vibrations, and each functional's single points. Doses are 10 Pa of the precursor for 2 s and 100 Pa of each co-reactant for 10 s. optB88-vdW is close kin to rev-vdW-DF2, and RPBE has no dispersion, which can give a molecule a false barrier to landing. The model has only the film's own surface and buries free carbon only where a quantity says so, so it can miss the decomposition that ends a real window. It assumes that by-products never return, so that an uphill cycle can run, that a dose of Si or B limits itself, and that just one layer of a compound film can react in a cycle, and mixes freely. It also assumes that H and a co-reactant's own species don't crowd the precursor's, though in DFT's layers they do. Many windows rest on that, so a note gives rev-vdW-DF2's value with shared crowding where it differs. Each cycle has its own list of steps, whose choice can change a carbon-bearing precursor's growth hundreds of times, and decide whether there is any. A full layer can jam, since a step's products need their whole size in it, which can give a false lack of growth. Growth can be very sensitive to those sizes: making one residue 7% smaller cut one cycle's a hundredfold, and giving fragments that differ only in H their own sizes, in place of one, moved some onsets by over 200 K, in several functionals alike. Growth counts as the film's where it's near its composition, the precursor doesn't go on depositing with its residues, and no one foreign solid stays favoured, with over one atom a nm² of its foreign elements on the face, through all the doses (in unlimited growth, the precursor's) of the last cycle, or of most of the last ones where they swing. One usually is after some dose, so a real film may be impure. Growth doesn't count as self-limited where a longer dose of the precursor, or of a co-reactant with Al or Zn, was found to raise the deposit steeply, to several layers. All four functionals put every checked deposition from a halide, a carbonyl or RuO4 too far uphill, by about half of its enthalpy's mean size, so a lack of growth, or etching, may be false even where they agree. This model missed our pass mark against published processes (70% of each outcome right, and temperatures within 50 K, better than guessing their median and 75% in order). So did an earlier version, whose cases guided its changes. It ran at its own doses, on flat faces, and is fitted to no case, but wasn't built blind to any. Growth counted, self-limited or not, at any temperature that the paper tried, unless one foreign solid stayed favoured. The figures are rev-vdW-DF2's. Its new cases are too few for a pass. Of 6 processes that grew the metal, it grew it in 3, but all of those are just old cases with one more dose. In 6 that grew an oxide or a nitride, it grew no metal, but nothing else either. For 7 precursors, its temperatures of decomposition were a mean 219 K from the published ones (42% of the absolute temperature; +162 K with its sign), or 120 K (23%; +40 K) if their carbon can become graphite, against 85 K for guessing their median. Many of the published ones are only upper bounds, and one is disputed. On the old cases, which are no test of the changes, it grew the metal in 19 of the 24 that did (RPBE in 4, and rev-vdW-DF2 in 2 if every adsorbate crowds every other), and wrongly in 3 of the 11 that didn't. It was off by 78 K (16%; +58 K) in 18 lowest reported temperatures of growth, against 47 K for guessing, and by 267 K (50%; +255 K) in 8 of decomposition, or 126 K (24%; +37 K) with graphite, against 86 K. Temperatures outside 50 to 650 °C count as those ends, and without graphite 9 of the 15 precursors didn't decompose below 650 °C. Most of the processes that grew the metal burn the ligands of Ru, Rh or Ir, and none confirms the model's growth from a chloride, or of a silicide or an aluminide. The model also missed our pass mark on published processes for Co, Cu, Ni, Pt, W and four nitrides, with no silicide or aluminide among them. They were listed beforehand, but the model was then changed after runs on closely related cycles, and a few weren't calculated. In rev-vdW-DF2 it grew the metal in 13 of 15 that did (7 if every adsorbate crowds every other, and 4 in RPBE), though two of those were only a Cu precursor's own decomposition. The count stayed at 13 until more of nitrogen's steps were added, which made it 14, but that came after these results had been seen, so the gain is no test. It grew the metal in just 2 of 12 more that had been set aside as poorer tests. It grew a conducting nitride in 2 of 10 that did, and only from 450 °C. Of 28 that gave an oxide, another nitride or nothing, it wrongly grew the conductor in 11 (4 with that crowding), and nothing in 14. With O₂ or O₃ as the only co-reactant, all 12 processes of Co, Cu, Ni and W really gave oxides, but it gave the metal in 7. It was off by a mean 122 K (23% of the absolute temperature; +89 K with its sign) in 11 lowest reported temperatures of growth, most of all on the nitrides, against 79 K for guessing their median. In 11 temperatures of decomposition, many only bounds and none on Cu or Ni, it was off by 264 K (51%; +264 K), or 135 K (26%; +84 K) with graphite, against 66 K. Those figures count as 650 °C the 2 that didn't grow below that, and the 7 that didn't decompose (1 with graphite)."], "members": [{"member": "Mo₃Si(110)", "note": "None up to 923 K in RPBE. Perhaps lower in rev-vdW-DF2, r²SCAN+rVV10 and optB88-vdW. The precursor's carbon has no sink in the model's main runs, so any that stays shuts the face, and limits the growth by assumption. A lack of deposition by the precursor alone, or a window's upper end, is therefore no sign that it's stable. In the other limit, if its carbon can also become graphite with no barrier, which may be too easy, the precursor alone first goes on depositing at 300 °C in rev-vdW-DF2. Only bare C atoms and chains become graphite, so any other fragments can jam the face, and delay that by over 100 K.", "rev-vdW-DF2": 323.0, "r²SCAN+rVV10": 323.0, "optB88-vdW": 323.0}, {"member": "Mo₅Si₃(110)", "note": "None up to 923 K in RPBE. Perhaps lower in rev-vdW-DF2, r²SCAN+rVV10 and optB88-vdW. The precursor's carbon has no sink in the model's main runs, so any that stays shuts the face, and limits the growth by assumption. A lack of deposition by the precursor alone, or a window's upper end, is therefore no sign that it's stable. In the other limit, if its carbon can also become graphite with no barrier, which may be too easy, the precursor alone first goes on depositing at 500 °C in rev-vdW-DF2. Only bare C atoms and chains become graphite, so any other fragments can jam the face, and delay that by over 100 K.", "rev-vdW-DF2": 323.0, "r²SCAN+rVV10": 323.0, "optB88-vdW": 323.0}], "agreement": {"margin": 25.0, "all methods": {"on_each_member's_sign": {"agree": 2, "disagree": 0}, "on_each_pair's_order": {"agree": 0, "disagree": 0, "too_close_to_tell": 1}}, "r²SCAN+rVV10 against rev-vdW-DF2": {"on_each_member's_sign": {"agree": 2, "disagree": 0}, "on_each_pair's_order": {"agree": 0, "disagree": 0, "too_close_to_tell": 1}, "mean_difference": 0.0, "mean_absolute_difference_as_percent_of_the_mean_size": 0.0, "mean_absolute_difference_in_changes_between_members_as_percent_of_their_mean_size": null}, "optB88-vdW against rev-vdW-DF2": {"on_each_member's_sign": {"agree": 2, "disagree": 0}, "on_each_pair's_order": {"agree": 0, "disagree": 0, "too_close_to_tell": 1}, "mean_difference": 0.0, "mean_absolute_difference_as_percent_of_the_mean_size": 0.0, "mean_absolute_difference_in_changes_between_members_as_percent_of_their_mean_size": null}}}, {"quantity": "the lowest temperature at which the precursor by itself goes on depositing if its carbon can also become graphite with no barrier, in K", "methods_and_checks": ["Our own mean-field simulations of thermal ALD on one face of the film, every 25 °C from 50 to 650 °C, with rate constants from plane-wave DFT: rev-vdW-DF2's structures and vibrations, and each functional's single points. Doses are 10 Pa of the precursor for 2 s and 100 Pa of each co-reactant for 10 s. optB88-vdW is close kin to rev-vdW-DF2, and RPBE has no dispersion, which can give a molecule a false barrier to landing. The model has only the film's own surface and buries free carbon only where a quantity says so, so it can miss the decomposition that ends a real window. It assumes that by-products never return, so that an uphill cycle can run, that a dose of Si or B limits itself, and that just one layer of a compound film can react in a cycle, and mixes freely. It also assumes that H and a co-reactant's own species don't crowd the precursor's, though in DFT's layers they do. Many windows rest on that, so a note gives rev-vdW-DF2's value with shared crowding where it differs. Each cycle has its own list of steps, whose choice can change a carbon-bearing precursor's growth hundreds of times, and decide whether there is any. A full layer can jam, since a step's products need their whole size in it, which can give a false lack of growth. Growth can be very sensitive to those sizes: making one residue 7% smaller cut one cycle's a hundredfold, and giving fragments that differ only in H their own sizes, in place of one, moved some onsets by over 200 K, in several functionals alike. Growth counts as the film's where it's near its composition, the precursor doesn't go on depositing with its residues, and no one foreign solid stays favoured, with over one atom a nm² of its foreign elements on the face, through all the doses (in unlimited growth, the precursor's) of the last cycle, or of most of the last ones where they swing. One usually is after some dose, so a real film may be impure. Growth doesn't count as self-limited where a longer dose of the precursor, or of a co-reactant with Al or Zn, was found to raise the deposit steeply, to several layers. All four functionals put every checked deposition from a halide, a carbonyl or RuO4 too far uphill, by about half of its enthalpy's mean size, so a lack of growth, or etching, may be false even where they agree. This model missed our pass mark against published processes (70% of each outcome right, and temperatures within 50 K, better than guessing their median and 75% in order). So did an earlier version, whose cases guided its changes. It ran at its own doses, on flat faces, and is fitted to no case, but wasn't built blind to any. Growth counted, self-limited or not, at any temperature that the paper tried, unless one foreign solid stayed favoured. The figures are rev-vdW-DF2's. Its new cases are too few for a pass. Of 6 processes that grew the metal, it grew it in 3, but all of those are just old cases with one more dose. In 6 that grew an oxide or a nitride, it grew no metal, but nothing else either. For 7 precursors, its temperatures of decomposition were a mean 219 K from the published ones (42% of the absolute temperature; +162 K with its sign), or 120 K (23%; +40 K) if their carbon can become graphite, against 85 K for guessing their median. Many of the published ones are only upper bounds, and one is disputed. On the old cases, which are no test of the changes, it grew the metal in 19 of the 24 that did (RPBE in 4, and rev-vdW-DF2 in 2 if every adsorbate crowds every other), and wrongly in 3 of the 11 that didn't. It was off by 78 K (16%; +58 K) in 18 lowest reported temperatures of growth, against 47 K for guessing, and by 267 K (50%; +255 K) in 8 of decomposition, or 126 K (24%; +37 K) with graphite, against 86 K. Temperatures outside 50 to 650 °C count as those ends, and without graphite 9 of the 15 precursors didn't decompose below 650 °C. Most of the processes that grew the metal burn the ligands of Ru, Rh or Ir, and none confirms the model's growth from a chloride, or of a silicide or an aluminide. The model also missed our pass mark on published processes for Co, Cu, Ni, Pt, W and four nitrides, with no silicide or aluminide among them. They were listed beforehand, but the model was then changed after runs on closely related cycles, and a few weren't calculated. In rev-vdW-DF2 it grew the metal in 13 of 15 that did (7 if every adsorbate crowds every other, and 4 in RPBE), though two of those were only a Cu precursor's own decomposition. The count stayed at 13 until more of nitrogen's steps were added, which made it 14, but that came after these results had been seen, so the gain is no test. It grew the metal in just 2 of 12 more that had been set aside as poorer tests. It grew a conducting nitride in 2 of 10 that did, and only from 450 °C. Of 28 that gave an oxide, another nitride or nothing, it wrongly grew the conductor in 11 (4 with that crowding), and nothing in 14. With O₂ or O₃ as the only co-reactant, all 12 processes of Co, Cu, Ni and W really gave oxides, but it gave the metal in 7. It was off by a mean 122 K (23% of the absolute temperature; +89 K with its sign) in 11 lowest reported temperatures of growth, most of all on the nitrides, against 79 K for guessing their median. In 11 temperatures of decomposition, many only bounds and none on Cu or Ni, it was off by 264 K (51%; +264 K), or 135 K (26%; +84 K) with graphite, against 66 K. Those figures count as 650 °C the 2 that didn't grow below that, and the 7 that didn't decompose (1 with graphite)."], "members": [{"member": "Mo₃Si(110)", "note": "No temperature can be given in RPBE. The precursor's carbon has no sink in the model's main runs, so any that stays shuts the face, and limits the growth by assumption. A lack of deposition by the precursor alone, or a window's upper end, is therefore no sign that it's stable. In the other limit, if its carbon can also become graphite with no barrier, which may be too easy, the precursor alone first goes on depositing at 300 °C in rev-vdW-DF2. Only bare C atoms and chains become graphite, so any other fragments can jam the face, and delay that by over 100 K.", "rev-vdW-DF2": 573.0, "r²SCAN+rVV10": 598.0, "optB88-vdW": 598.0}, {"member": "Mo₅Si₃(110)", "note": "No temperature can be given in RPBE. The precursor's carbon has no sink in the model's main runs, so any that stays shuts the face, and limits the growth by assumption. A lack of deposition by the precursor alone, or a window's upper end, is therefore no sign that it's stable. In the other limit, if its carbon can also become graphite with no barrier, which may be too easy, the precursor alone first goes on depositing at 500 °C in rev-vdW-DF2. Only bare C atoms and chains become graphite, so any other fragments can jam the face, and delay that by over 100 K.", "rev-vdW-DF2": 773.0, "r²SCAN+rVV10": 823.0, "optB88-vdW": 773.0}], "agreement": {"margin": 25.0, "all methods": {"on_each_member's_sign": {"agree": 2, "disagree": 0}, "on_each_pair's_order": {"agree": 1, "disagree": 0}}, "r²SCAN+rVV10 against rev-vdW-DF2": {"on_each_member's_sign": {"agree": 2, "disagree": 0}, "on_each_pair's_order": {"agree": 1, "disagree": 0}, "mean_difference": 37.5, "mean_absolute_difference_as_percent_of_the_mean_size": 5.6, "mean_absolute_difference_in_changes_between_members_as_percent_of_their_mean_size": 12.5}, "optB88-vdW against rev-vdW-DF2": {"on_each_member's_sign": {"agree": 2, "disagree": 0}, "on_each_pair's_order": {"agree": 1, "disagree": 0}, "mean_difference": 12.5, "mean_absolute_difference_as_percent_of_the_mean_size": 1.9, "mean_absolute_difference_in_changes_between_members_as_percent_of_their_mean_size": 12.5}}}, {"quantity": "the width of the film's window of self-limited growth up to 400 °C, in K (25 for each temperature in it)", "methods_and_checks": ["Our own mean-field simulations of thermal ALD on one face of the film, every 25 °C from 50 to 650 °C, with rate constants from plane-wave DFT: rev-vdW-DF2's structures and vibrations, and each functional's single points. Doses are 10 Pa of the precursor for 2 s and 100 Pa of each co-reactant for 10 s. optB88-vdW is close kin to rev-vdW-DF2, and RPBE has no dispersion, which can give a molecule a false barrier to landing. The model has only the film's own surface and buries free carbon only where a quantity says so, so it can miss the decomposition that ends a real window. It assumes that by-products never return, so that an uphill cycle can run, that a dose of Si or B limits itself, and that just one layer of a compound film can react in a cycle, and mixes freely. It also assumes that H and a co-reactant's own species don't crowd the precursor's, though in DFT's layers they do. Many windows rest on that, so a note gives rev-vdW-DF2's value with shared crowding where it differs. Each cycle has its own list of steps, whose choice can change a carbon-bearing precursor's growth hundreds of times, and decide whether there is any. A full layer can jam, since a step's products need their whole size in it, which can give a false lack of growth. Growth can be very sensitive to those sizes: making one residue 7% smaller cut one cycle's a hundredfold, and giving fragments that differ only in H their own sizes, in place of one, moved some onsets by over 200 K, in several functionals alike. Growth counts as the film's where it's near its composition, the precursor doesn't go on depositing with its residues, and no one foreign solid stays favoured, with over one atom a nm² of its foreign elements on the face, through all the doses (in unlimited growth, the precursor's) of the last cycle, or of most of the last ones where they swing. One usually is after some dose, so a real film may be impure. Growth doesn't count as self-limited where a longer dose of the precursor, or of a co-reactant with Al or Zn, was found to raise the deposit steeply, to several layers. All four functionals put every checked deposition from a halide, a carbonyl or RuO4 too far uphill, by about half of its enthalpy's mean size, so a lack of growth, or etching, may be false even where they agree. This model missed our pass mark against published processes (70% of each outcome right, and temperatures within 50 K, better than guessing their median and 75% in order). So did an earlier version, whose cases guided its changes. It ran at its own doses, on flat faces, and is fitted to no case, but wasn't built blind to any. Growth counted, self-limited or not, at any temperature that the paper tried, unless one foreign solid stayed favoured. The figures are rev-vdW-DF2's. Its new cases are too few for a pass. Of 6 processes that grew the metal, it grew it in 3, but all of those are just old cases with one more dose. In 6 that grew an oxide or a nitride, it grew no metal, but nothing else either. For 7 precursors, its temperatures of decomposition were a mean 219 K from the published ones (42% of the absolute temperature; +162 K with its sign), or 120 K (23%; +40 K) if their carbon can become graphite, against 85 K for guessing their median. Many of the published ones are only upper bounds, and one is disputed. On the old cases, which are no test of the changes, it grew the metal in 19 of the 24 that did (RPBE in 4, and rev-vdW-DF2 in 2 if every adsorbate crowds every other), and wrongly in 3 of the 11 that didn't. It was off by 78 K (16%; +58 K) in 18 lowest reported temperatures of growth, against 47 K for guessing, and by 267 K (50%; +255 K) in 8 of decomposition, or 126 K (24%; +37 K) with graphite, against 86 K. Temperatures outside 50 to 650 °C count as those ends, and without graphite 9 of the 15 precursors didn't decompose below 650 °C. Most of the processes that grew the metal burn the ligands of Ru, Rh or Ir, and none confirms the model's growth from a chloride, or of a silicide or an aluminide. The model also missed our pass mark on published processes for Co, Cu, Ni, Pt, W and four nitrides, with no silicide or aluminide among them. They were listed beforehand, but the model was then changed after runs on closely related cycles, and a few weren't calculated. In rev-vdW-DF2 it grew the metal in 13 of 15 that did (7 if every adsorbate crowds every other, and 4 in RPBE), though two of those were only a Cu precursor's own decomposition. The count stayed at 13 until more of nitrogen's steps were added, which made it 14, but that came after these results had been seen, so the gain is no test. It grew the metal in just 2 of 12 more that had been set aside as poorer tests. It grew a conducting nitride in 2 of 10 that did, and only from 450 °C. Of 28 that gave an oxide, another nitride or nothing, it wrongly grew the conductor in 11 (4 with that crowding), and nothing in 14. With O₂ or O₃ as the only co-reactant, all 12 processes of Co, Cu, Ni and W really gave oxides, but it gave the metal in 7. It was off by a mean 122 K (23% of the absolute temperature; +89 K with its sign) in 11 lowest reported temperatures of growth, most of all on the nitrides, against 79 K for guessing their median. In 11 temperatures of decomposition, many only bounds and none on Cu or Ni, it was off by 264 K (51%; +264 K), or 135 K (26%; +84 K) with graphite, against 66 K. Those figures count as 650 °C the 2 that didn't grow below that, and the 7 that didn't decompose (1 with graphite)."], "members": [{"member": "Mo₃Si(110)", "note": "The precursor's carbon has no sink in the model's main runs, so any that stays shuts the face, and limits the growth by assumption. A lack of deposition by the precursor alone, or a window's upper end, is therefore no sign that it's stable. In the other limit, if its carbon can also become graphite with no barrier, which may be too easy, the precursor alone first goes on depositing at 300 °C in rev-vdW-DF2. Only bare C atoms and chains become graphite, so any other fragments can jam the face, and delay that by over 100 K. ", "rev-vdW-DF2": 0.0, "r²SCAN+rVV10": 0.0, "optB88-vdW": 0.0, "RPBE": 0.0}, {"member": "Mo₅Si₃(110)", "note": "The precursor's carbon has no sink in the model's main runs, so any that stays shuts the face, and limits the growth by assumption. A lack of deposition by the precursor alone, or a window's upper end, is therefore no sign that it's stable. In the other limit, if its carbon can also become graphite with no barrier, which may be too easy, the precursor alone first goes on depositing at 500 °C in rev-vdW-DF2. Only bare C atoms and chains become graphite, so any other fragments can jam the face, and delay that by over 100 K. ", "rev-vdW-DF2": 0.0, "r²SCAN+rVV10": 0.0, "optB88-vdW": 0.0, "RPBE": 0.0}], "agreement": {"margin": 25.0, "all methods but RPBE": {"on_each_member's_sign": {"agree": 0, "disagree": 0, "too_close_to_tell": 2}, "on_each_pair's_order": {"agree": 0, "disagree": 0, "too_close_to_tell": 1}}, "all methods": {"on_each_member's_sign": {"agree": 0, "disagree": 0, "too_close_to_tell": 2}, "on_each_pair's_order": {"agree": 0, "disagree": 0, "too_close_to_tell": 1}}, "r²SCAN+rVV10 against rev-vdW-DF2": {"on_each_member's_sign": {"agree": 0, "disagree": 0, "too_close_to_tell": 2}, "on_each_pair's_order": {"agree": 0, "disagree": 0, "too_close_to_tell": 1}, "mean_difference": 0.0, "mean_absolute_difference_as_percent_of_the_mean_size": null, "mean_absolute_difference_in_changes_between_members_as_percent_of_their_mean_size": null}, "optB88-vdW against rev-vdW-DF2": {"on_each_member's_sign": {"agree": 0, "disagree": 0, "too_close_to_tell": 2}, "on_each_pair's_order": {"agree": 0, "disagree": 0, "too_close_to_tell": 1}, "mean_difference": 0.0, "mean_absolute_difference_as_percent_of_the_mean_size": null, "mean_absolute_difference_in_changes_between_members_as_percent_of_their_mean_size": null}, "RPBE against rev-vdW-DF2": {"on_each_member's_sign": {"agree": 0, "disagree": 0, "too_close_to_tell": 2}, "on_each_pair's_order": {"agree": 0, "disagree": 0, "too_close_to_tell": 1}, "mean_difference": 0.0, "mean_absolute_difference_as_percent_of_the_mean_size": null, "mean_absolute_difference_in_changes_between_members_as_percent_of_their_mean_size": null}}}]}